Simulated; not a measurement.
{"film": "amorphous In–Ga oxide (In:Ga = 1:1)", "defect": "one added F", "series": "Added F atoms in amorphous In–Ga oxide (In:Ga = 1:1), from site to site", "method": "Plane-wave PAW DFT in our DFT code, at the one k-point (¼, ¼, ¼) and at the film's own fixed lattice. r²SCAN found the structures, with the middle of a smooth cutoff at 330 eV in the searches and then at 540 eV. HSE06, DD-PBE0 and HISS are single points at those structures, at 510 eV. DD-PBE0 has 1/ε∞ = 0.275 of exact exchange, by the film's calculated ε∞, and HISS is a double range-separated hybrid. An even number of electrons was relaxed without spin, and then tested for a lower magnetic state in r²SCAN, but not in the hybrids. \"HSE06, relaxed\" is no single point, but has each structure converged again in HSE06. At each charge DFT relaxed starting structures about the site. Where a first round of those gave a form of the wanted sort, with an even number of electrons, a learned potential proposed more. The lowest form of that sort was taken, which needn't be the lowest in the cell. Where hops were searched, it then settled, step by step, into any lower minimum that it reaches with its charge kept, either over less than 0.2 eV or, if that minimum is no hop away, by a way no higher than its lowest hop. The film wasn't annealed about it. Only the ion F⁻ was searched, between the film's atoms or in the place of an O that it pushes out. The first starts lay within about 3.5 Å of the chosen O, and were followed wherever they relaxed to. A hop moves the defect by over 1.5 Å, or changes which anions are bonded to each other. It keeps its charge all the way, and in r²SCAN has a barrier back of at least 0.15 eV. Ways on which the charge leaves for a band weren't aimed at, and don't count. A move of under 2.5 Å counts only if the ion both loses a metal and gains one. Changing places with an O was hardly searched. A hop may only cross the void that it's in, and leaving that can take several times as much, so the lowest doesn't show how mobile it is. A hop's barrier is r²SCAN's highest saddle over the start, with no zero-point energy or correction for images. Where it has several, those within 0.1 eV of that one were tested too, and some lower ones, as where its prefactor is large. Its rate adds the waiting time over any of them that lengthens the wait by a quarter or more in some method. An untested one may still be the slowest. A rate is along that one way, and counts no time in any minimum but the start. A hop's end may fall further. A single hop may be undone, so these aren't the activation energies of diffusion. Climbing-image nudged elastic bands (NEBs) ran towards the likeliest neighbouring minima. A saddle was sought at each hump, and any that converged was relaxed down both sides, until saddles, or NEBs with no hump, joined the two ends, or a few rounds had run. The lowest hops found are given, with each sort of end in turn. Rates are from harmonic transition-state theory with quantum modes and no thermal expansion, times Skodje and Truhlar's tunnelling factor for a parabolic barrier. A prefactor is one saddle's rate divided by exp(−barrier/kT), so it includes the zero-point energy, which the barrier leaves out. Every method's rate has r²SCAN's prefactor, in which any other mode within 15 cm⁻¹ of zero counts as 15. The modes are the whole cell's, at the lower cutoff. Structures and charges are r²SCAN's. A way that was still unjoined after a few rounds of NEBs was dropped, unless those put it under every joined hop, in which case more were run. In, Ga and Zn count as bonded to O, F or N within 2.65, 2.35 and 2.5 Å, and to Cl within 0.35 more. Two anions are bonded within 2.1 Å, or 2.3 with Cl. A metal's count of O leaves out an added O₂. Its bond to O is broken or made if it passes that length by 0.15 Å on both sides.", "film's_making": "The film is modelled by 8 cubic, periodic and stoichiometric cells of 180 atoms, with no surface and no hydrogen of their own. A learned potential cooled each from a melt, at 10 K/ps from 1,900 to 700 K, at no pressure. r²SCAN relaxed the cells to zero pressure, though a cube keeps a shear stress of about 1 GPa, and aged them: it put a vacancy (neutral, and +2) or a proton at each O, or a hydride beside each metal atom, relaxed, undid that and relaxed again, and kept any form that was over 0.04 eV lower with no O–O or metal–metal bond. A wider search can still find lower ones. A sputtered or ALD film isn't made so, and its structure may differ.", "known_errors": "At 14 sites of seven such defects in two compositions, r²SCAN's search was repeated with about twice the starts and paths. Two, of F and Cl in an O's place, found lower starts and hadn't ended. Of the others' 14 lowest barriers, eight stayed within 0.05 eV, and six fell, by 3 to 23%, so a lower hop is often missed. Converged again in cells four times as large, in r²SCAN at the lower cutoff, 13 barriers moved by 0.06 eV (root mean square; 4% of their mean), and one of them by about 20%. Another, which moves 26 atoms, didn't converge there. At the same structures, 94 r²SCAN barriers, none of them O₂'s, differed in VASP by 0.05 eV (root mean square; 4% of their mean), and the oxide ion's by 9%. Against the RPA at the same structures, 131 barriers of F, Cl, N₂ and the oxide ion differed by 8% in r²SCAN, 4% in HSE06, 5% in DD-PBE0 and 14% in HISS (root mean squares, over their mean of 1.3 eV). These defects' prefactors weren't tested, and nor was the harmonic approximation.", "lab_check": "We know of no measured barrier or rate that is surely this defect's, so these values are unchecked.", "cell": {"atoms": "In36 Ga36 O108", "side_Å": 13.2, "film's_density_g/cm³": 6.02}, "site": "cell 3, site 111, an O that was chosen at random, apart from its cell's others", "charges": [{"charge": "−1", "start": {"it_is": "a fluoride ion", "its_anions": [{"atom": "F", "its_metals_(and_how_many_O_each_has)": "Ga at 1.82 Å (3 O), In at 2.42 Å (5 O)", "Bader_charge_e": -0.78}]}, "search": "21 relaxations at neighbouring places, 26 NEBs and 21 saddles, some of which may be the same", "hops": [{"hop": "F moves to another place", "its_move_Å": 3.55, "its_metals": {"kept": "none", "lost": "InGa", "gained": "In2"}, "saddles_on_the_way": 1, "film's_change": {"furthest_move": "F by 3.55 Å", "move_over_0.5_Å": "1 F and 1 O", "bonds_broken": "1 In–O and 1 Ga–O", "bonds_made": "1 Ga–O"}, "saddle": {"its_unstable_mode_moves_most": "F", "its_anions": [{"atom": "F", "its_metals_(and_how_many_O_each_has)": "In at 2.16 Å (6 O)", "Bader_charge_e": -0.81}], "atoms_within_3.5_Å_of_the_moving_F_xyz": "F 0.00 0.00 0.00; In 1.71 0.47 1.23; O 1.98 1.49 -0.72; O 0.50 -1.14 2.41; Ga 0.51 2.38 -1.23; O -0.66 1.41 -2.35; O -2.26 -1.56 1.01; In -0.37 -0.57 -2.88; O 2.73 -1.22 0.07; Ga -2.88 -0.73 -0.46; O -0.11 -3.03 -0.62; O -2.85 1.12 -0.54; Ga 1.67 -2.70 -0.27; O -2.05 -1.55 -1.93; In -0.68 -2.86 1.54; O 0.70 1.65 2.91; O -0.23 3.42 0.17; O 1.66 -1.11 -2.80", "imaginary_wavenumber_cm⁻¹": 79}, "end": {"it_is": "a fluoride ion", "its_anions": [{"atom": "F", "its_metals_(and_how_many_O_each_has)": "In at 2.22 Å (6 O), In at 2.26 Å (5 O)", "Bader_charge_e": -0.8}]}, "end_over_the_start_eV": {"r²SCAN": 1.07, "HSE06": 1.15, "DD-PBE0": 1.17, "HISS": 1.27, "HSE06, relaxed": 1.1}, "barrier_eV": {"r²SCAN": 1.34, "HSE06": 1.42, "DD-PBE0": 1.45, "HISS": 1.59, "HSE06, relaxed": 1.42}, "barrier's_range_across_methods": {"eV": 0.25, "percent_of_their_mean": 17}, "zero-point_change_eV": -0.04, "rates": {"100 °C": {"prefactor_THz": 52.0, "log10_of_the_rate_per_second": {"r²SCAN": -4.3, "HSE06": -5.4, "DD-PBE0": -5.9, "HISS": -7.7, "HSE06, relaxed": -5.4}, "range_in_decades": 3.4}, "250 °C": {"prefactor_THz": 45.0, "log10_of_the_rate_per_second": {"r²SCAN": 0.8, "HSE06": 0.0, "DD-PBE0": -0.3, "HISS": -1.6, "HSE06, relaxed": 0.0}, "range_in_decades": 2.4}, "400 °C": {"prefactor_THz": 43.0, "log10_of_the_rate_per_second": {"r²SCAN": 3.6, "HSE06": 3.0, "DD-PBE0": 2.8, "HISS": 1.8, "HSE06, relaxed": 3.0}, "range_in_decades": 1.9}}}, {"hop": "F moves to another place", "its_move_Å": 2.62, "its_metals": {"kept": "Ga", "lost": "In", "gained": "InGa"}, "saddles_on_the_way": 1, "film's_change": {"furthest_move": "F by 2.62 Å", "move_over_0.5_Å": "1 F, 5 O, 1 Ga and 1 In", "bonds_broken": "5 In–O and 1 Ga–O", "bonds_made": "3 In–O and 2 Ga–O"}, "saddle": {"its_unstable_mode_moves_most": "O", "its_anions": [{"atom": "F", "its_metals_(and_how_many_O_each_has)": "Ga at 1.81 Å (3 O), In at 2.27 Å (5 O), In at 2.44 Å (5 O)", "Bader_charge_e": -0.77}], "moving_O's_metals": "Ga at 1.86 Å (5 O), In at 2.06 Å (5 O)", "atoms_within_3.5_Å_of_the_moving_O_xyz": "O 0.00 0.00 0.00; Ga -0.33 -1.65 -0.79; In 0.41 1.06 -1.72; F 2.44 0.63 -0.44; O -0.44 -2.38 0.88; O -1.24 0.45 2.27; O -0.93 -0.54 -2.40; In 0.01 -1.21 2.54; Ga -2.28 1.26 1.07; Ga 2.76 -0.51 0.93; O 1.05 -2.63 -1.63; O 0.23 3.07 -1.13; O 1.87 0.01 -2.72; O -3.38 0.37 -0.08; O 2.12 -1.42 2.40", "imaginary_wavenumber_cm⁻¹": 141}, "end": {"it_is": "a fluoride ion", "its_anions": [{"atom": "F", "its_metals_(and_how_many_O_each_has)": "Ga at 2.12 Å (4 O), Ga at 2.22 Å (5 O), In at 2.28 Å (5 O)", "Bader_charge_e": -0.82}]}, "end_over_the_start_eV": {"r²SCAN": 0.65, "HSE06": 0.67, "DD-PBE0": 0.69, "HISS": 0.78, "HSE06, relaxed": 0.67}, "barrier_eV": {"r²SCAN": 2.3, "HSE06": 2.3, "DD-PBE0": 2.3, "HISS": 2.35, "HSE06, relaxed": 2.3}, "barrier's_range_across_methods": {"eV": 0.05, "percent_of_their_mean": 2}, "zero-point_change_eV": 0.0, "rates": {"100 °C": {"prefactor_THz": 21.0, "log10_of_the_rate_per_second": {"r²SCAN": -17.8, "HSE06": -17.8, "DD-PBE0": -17.8, "HISS": -18.4, "HSE06, relaxed": -17.8}, "range_in_decades": 0.6}, "250 °C": {"prefactor_THz": 22.0, "log10_of_the_rate_per_second": {"r²SCAN": -8.8, "HSE06": -8.8, "DD-PBE0": -8.9, "HISS": -9.3, "HSE06, relaxed": -8.8}, "range_in_decades": 0.5}, "400 °C": {"prefactor_THz": 23.0, "log10_of_the_rate_per_second": {"r²SCAN": -3.9, "HSE06": -3.9, "DD-PBE0": -3.9, "HISS": -4.2, "HSE06, relaxed": -3.9}, "range_in_decades": 0.4}}}]}], "note_on_the_runs": "A run of rough relaxations has up to four, with the time of all and the steps of the longest.", "run_times": ["rough r²SCAN relaxations of a search, in our DFT code, 6 runs (181 atoms): 221 to 2,005 s each on 4 vCPUs (AMD EPYC, Intel Xeon).", "rough r²SCAN bands, with their saddles and descents, in our DFT code, 26 runs (181 atoms): 372 to 9,530 s each on 4 vCPUs (AMD EPYC, Intel Xeon).", "r²SCAN saddle search and single point, in our DFT code, 2 runs (181 atoms): 354 to 356 s each on 8 vCPUs (AMD EPYC, Intel Xeon).", "single points in HSE06, DD-PBE0, HISS, with the search for lower states, in our DFT code, 4 runs (181 atoms): 748 to 1,520 s each on 16 vCPUs (AMD EPYC, Intel Xeon).", "HSE06 saddle search and single point, in our DFT code, 2 runs (181 atoms): 838 to 845 s each on 16 vCPUs (AMD EPYC).", "r²SCAN relaxation and single point, in our DFT code, 2 runs (181 atoms): 172 to 266 s each on 8 vCPUs (AMD EPYC).", "HSE06 relaxation and single point, in our DFT code, 2 runs (181 atoms): 460 to 554 s each on 16 vCPUs (AMD EPYC, Intel Xeon).", "the whole cell's rough r²SCAN force constants, by finite differences, in our DFT code (181 atoms): 15,000 s on 4 vCPUs (AMD EPYC).", "the whole cell's rough r²SCAN force constants, by finite differences, in our DFT code, 2 runs (181 atoms): 276 to 302 s each on one H100."]}